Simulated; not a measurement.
{"formula": "KSrCuH4", "space_group": "P2_1/m", "property": "band gap", "method": {"name": "HSE06, without phonons or spin–orbit coupling, but for the values that name the coupling", "program": "dft", "known_error": "In our tests on 80 compounds of Cu or Ag, HSE06 missed the measured gap by 0.35 eV on average, and was usually too narrow."}, "notes": ["HSE06's band edges were sought on its k-mesh, at points where the ground state's bands lie at or near their edges, and where its own levels pointed to a narrower gap. So a place that symmetry doesn't fix is usually taken from those bands, and is only rough.", "Coordinates of k are in the reciprocal axes of the conventional cell."], "structure": {"cell": {"a": 5.489, "b": 5.521, "c": 7.528, "beta": 95.28}, "sites": [["K", "2e", 0.2403, 0.25, 0.4008], ["Sr", "2e", 0.7243, 0.25, 0.9828], ["Cu", "2e", 0.2146, 0.25, 0.8073], ["H", "2e", 0.2054, 0.25, 0.025], ["H", "2e", 0.9463, 0.25, 0.7028], ["H", "4f", 0.3887, 0.0208, 0.7674]], "relaxed_in": "r²SCAN", "starting_structure": "a guess, made by putting other elements into another crystal's structure, and relaxing or resizing it with learned potentials"}, "values": {"band_gap_eV": 3.61, "gap_type": "indirect", "valence_top_at": "Γ", "conduction_bottom_at": "near k = (0.36, 0.34, −0.01)", "least_direct_gap_eV": 3.79, "least_direct_gap_at": "near k = (0.36, 0.34, −0.01)", "band_gap_with_spin_orbit_eV": 3.6}, "ground_state": {"method": "r²SCAN", "program": "dft", "energy_above_hull_meV_per_atom": 0, "band_gap_eV": 2.84, "magnetic_order": "none"}, "notes_on_the_results": {"notes": ["The gap with spin–orbit coupling is HSE06's, less the 0.01 eV that the coupling takes from the gap in r²SCAN on this structure."]}, "run_times": {"this_property": ["HSE06 single point with band energies (14 atoms, 40 k-points, bands at 6 k-points): 15 s on 16 vCPUs (Intel Xeon).", "r²SCAN+SOC single point with band energies (14 atoms, 40 k-points, with a search for the band edges over many further k-points): 12 s on 16 vCPUs (Intel Xeon).", "Together these used 7.2 vCPU-minutes.", "Of these, the runs added for a study of the band edges with spin–orbit coupling (methods run: r²SCAN+SOC) used 3.2 vCPU-minutes.", "A calculation may also rest on runs that weren't added for it."]}}